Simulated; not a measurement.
{"material": "R-3m SrNiF₆(11-20) on P6₃/mmc MoSe₂(0001)", "family": "junctions of semiconductors and insulators", "design": {"substrate": "MoSe2", "film": "SrNiF6", "fit": 1}, "method": "One abrupt interface between two stoichiometric slabs in vacuum, at 0 K, with the film strained to the substrate. Indices are on the axes of each space group's standard setting. Each crystal was relaxed beforehand in r²SCAN+rVV10 in VASP. The learned potential PET-MAD ranked its faces and endings, and with D3 chose the arrangement, and but for magnetic metals and some other magnets set the film's thinning and inner displacements and each slab's far face, which DFT holds as they are. r²SCAN+rVV10 in our DFT code (PAW, 480 eV, dipole correction) relaxed up to 6 Å on each side of the interface, and the same atoms of each slab alone, for up to three pairs of endings. The values are those of the pair with the highest work of separation less the cost of its two cuts, which is the potential's less what the bare slabs gain in DFT. Band edges are those of the unstrained bulk crystals in HSE06, plus any spin–orbit shift from r²SCAN in VASP, lined up by the atoms' potentials in each slab's middle, and followed to the interface along any field there.", "check_against_measurements": {"summary": "The valence offsets were compared with published measurements on 103 pairs, whatever face was measured, and the conduction offsets on 40, many of them derived from measured gaps. They were 0.91 and 0.93 eV off (root mean square). Half of the valence offsets were within 0.38 eV, but 19 missed by over 1 eV, and the worst by 3.9 eV. Sorted afterwards, those with a face that is said to be made neutral by a partly filled plane, or with a warning of a field, did no better than predicting no change, and those with a gap of over 6 eV were about 1.2 eV off. The work and the dipole are unchecked. About a fifth of the library was added after this comparison: most of its magnets, ordered alloys and semimetals, every crystal of over 24 atoms, and those with Pr, Nd or a noble gas.", "properties": {"valence offset": {"bar": "missed, with a mean error in a change of 0.92 eV, against a bar of 0.35 and 1.76 for predicting no change", "least_change_taken_as_resolved": "0.95 eV"}, "conduction offset": {"bar": "missed, with a mean error in a change of 0.70 eV, against a bar of 0.35 and 1.42 for predicting no change", "least_change_taken_as_resolved": "0.95 eV"}}}, "warnings": ["Nothing tests how far the two crystals would react in time, or whether this interface could be grown. Other faces, endings or oxygen contents can give very different values."], "substrate": {"formula": "MoSe2", "space_group": "P6_3/mmc", "lattice_lengths_A": [3.31, 3.31, 13.126], "face": "(0001)", "cells_in_the_ending": 1, "outer_planes_before_relaxing": "Se, Mo at 1.7 Å", "on_the_relaxed_bare_face": "each element's outermost atom lies at a depth of 0.0 Å for Se and 1.7 Å for Mo", "hse06_gap_eV": 1.4, "r2scan_rvv10_gap_without_spin_orbit_coupling_eV": 1.0, "spin_orbit_coupling_included": true, "bare_ionisation_energy_eV": 5.4, "bare_electron_affinity_eV": 4.0}, "film": {"formula": "SrNiF6", "space_group": "R-3m", "lattice_lengths_A": [7.042, 7.042, 6.602], "face": "(11-20)", "cells_in_the_ending": 1, "outer_planes_before_relaxing": "F₂, SrNiF₂ at 1.2 Å, F₂ at 2.5 Å", "on_the_relaxed_bare_face": "each element's outermost atom lies at a depth of 0.0 Å for F, 1.2 Å for Ni and 1.4 Å for Sr", "note": "The lattice lengths are the unstrained crystal's, and the bare levels the strained film's.", "hse06_gap_eV": 3.84, "r2scan_rvv10_gap_without_spin_orbit_coupling_eV": 2.03, "spin_orbit_coupling_included": true, "bare_ionisation_energy_eV": 10.78, "bare_electron_affinity_eV": 6.94}, "fit": "3 cells of SrNiF₆(11-20) on 9 of MoSe₂(0001), with [2-201] along [5-4-10], in 85.4 Å² and 252 atoms; the film is strained by +4.4% and +1.6% in the plane and −2.3% along its normal", "values": {"valence_offset_eV": -3.13, "conduction_offset_eV": -0.7, "work_of_separation_J_per_m2": 0.38, "shortest_distance_across_A": 2.87, "interface_dipole_eV": 2.25, "alignment": "staggered (type II), with the lower conduction edge in SrNiF₆ and the higher valence edge in MoSe₂"}, "standard_errors": {}, "definitions": {"valence_offset_eV": "The film's valence edge less the substrate's.", "conduction_offset_eV": "The film's conduction edge less the substrate's.", "work_of_separation_J_per_m2": "The energy to part the interface into two relaxed slabs, with the film still strained.", "shortest_distance_across_A": "The shortest distance between an atom of the substrate and one of the film.", "interface_dipole_eV": "How far joining raises the film's levels against the substrate's, from where a common vacuum level puts them."}, "search": ["the learned potential PET-MAD, with D3's dispersion, relaxed 32 placings, and has a work of separation of 0.70 J/m² for this one", "MoSe₂ ends, before relaxing and in one cell of its face, in Se, Mo at 1.7 Å", "SrNiF₆ ends, before relaxing and in one cell of its face, in F₂, SrNiF₂ at 1.2 Å, F₂ at 2.5 Å"], "other_endings": [], "bonding": "shortest distance across 2.87 Å (F–Se, the film's atom first); contacts within 1.17 times their covalent radii and 0.7 Å of both atoms' shortest: none", "structure": {"cell_A": [[-1.655, 8.6, 0.0], [-9.93, 0.0, 0.0], [0.0, 0.0, 60.48]], "symbols": "Se Mo Se Se Mo Se Se Mo Se Se Mo Se Se Mo Se Se Mo Se Se Mo Se Se Mo Se Se Mo Se Se Mo Se Se Mo Se Se Mo Se Se Mo Se Se Mo Se Se Mo Se Se Mo Se Se Mo Se Se Mo Se Se Mo Se Se Mo Se Se Mo Se Se Mo Se Se Mo Se Se Mo Se Se Mo Se Se Mo Se Se Mo Se Se Mo Se Se Mo Se Se Mo Se Se Mo Se Se Mo Se Se Mo Se Se Mo Se Se Mo Se Se Mo Se F F Sr Ni F F F F F F Sr Ni F F F F F F Sr Ni F F F F F F Sr Ni F F F F F F Sr Ni F F F F F F Sr Ni F F F F F F Sr Ni F F F F F F Sr Ni F F F F F F Sr Ni F F F F F F Sr Ni F F F F F F Sr Ni F F F F F F Sr Ni F F F F F F Sr Ni F F F F F F Sr Ni F F F F F F Sr Ni F F F F F F Sr Ni F F F F F F Sr Ni F F F F F F Sr Ni F F F F", "substrate_atoms": 108, "positions_from_the_learned_potential_A": [[-4.96, 0.96, 7.57], [-6.62, 1.91, 9.23], [-4.96, 0.95, 10.88], [-6.62, 1.91, 14.16], [-4.96, 0.96, 15.82], [-6.62, 1.91, 17.48], [-4.96, 0.96, 20.73], [-6.62, 1.91, 22.39], [-4.96, 0.96, 24.04], [-6.64, 1.87, 27.31], [-4.98, 0.91, 28.96], [-6.63, 1.87, 30.62], [-6.62, 3.82, 7.57], [-8.27, 4.78, 9.23], [-6.62, 3.82, 10.88], [-8.27, 4.78, 14.16], [-6.62, 3.82, 15.82], [-8.27, 4.78, 17.48], [-6.62, 3.82, 20.73], [-8.27, 4.78, 22.39], [-6.62, 3.82, 24.04], [-8.29, 4.73, 27.33], [-6.62, 3.78, 28.97], [-8.28, 4.73, 30.63], [-8.27, 6.69, 7.57], [-9.93, 7.64, 9.23], [-8.27, 6.69, 10.88], [-9.93, 7.64, 14.16], [-8.27, 6.69, 15.82], [-9.93, 7.64, 17.48], [-8.27, 6.69, 20.73], [-9.93, 7.64, 22.39], [-8.27, 6.69, 24.04], [-9.93, 7.6, 27.32], [-8.27, 6.64, 28.98], [-9.93, 7.6, 30.62], [-1.65, 0.96, 7.57], [-3.31, 1.91, 9.23], [-1.65, 0.95, 10.88], [-3.31, 1.91, 14.16], [-1.66, 0.96, 15.82], [-3.31, 1.91, 17.48], [-1.66, 0.96, 20.73], [-3.31, 1.91, 22.39], [-1.66, 0.96, 24.04], [-3.32, 1.87, 27.31], [-1.66, 0.91, 28.96], [-3.33, 1.86, 30.61], [-3.31, 3.82, 7.57], [-4.96, 4.78, 9.23], [-3.31, 3.82, 10.88], [-4.96, 4.78, 14.16], [-3.31, 3.82, 15.82], [-4.96, 4.78, 17.48], [-3.31, 3.82, 20.73], [-4.96, 4.78, 22.39], [-3.31, 3.82, 24.04], [-4.97, 4.74, 27.32], [-3.32, 3.78, 28.98], [-4.97, 4.73, 30.63], [-4.96, 6.69, 7.57], [-6.62, 7.64, 9.23], [-4.96, 6.69, 10.88], [-6.62, 7.64, 14.16], [-4.96, 6.69, 15.82], [-6.62, 7.64, 17.48], [-4.96, 6.69, 20.73], [-6.62, 7.64, 22.39], [-4.96, 6.69, 24.04], [-6.62, 7.59, 27.31], [-4.97, 6.64, 28.98], [-6.62, 7.61, 30.61], [-8.27, 0.96, 7.57], [-9.93, 1.91, 9.23], [-8.27, 0.95, 10.88], [-9.93, 1.91, 14.16], [-8.27, 0.96, 15.82], [-9.93, 1.91, 17.48], [-8.27, 0.96, 20.73], [-9.93, 1.91, 22.39], [-8.27, 0.96, 24.04], [-9.94, 1.87, 27.32], [-8.29, 0.91, 28.97], [-9.94, 1.85, 30.62], [-9.93, 3.82, 7.57], [-1.65, 4.78, 9.23], [-9.93, 3.82, 10.88], [-1.66, 4.78, 14.16], [-9.93, 3.82, 15.82], [-1.66, 4.78, 17.48], [-9.93, 3.82, 20.73], [-1.66, 4.78, 22.39], [-9.93, 3.82, 24.04], [-1.66, 4.73, 27.32], [-9.94, 3.77, 28.98], [-1.67, 4.74, 30.63], [-1.65, 6.69, 7.57], [-3.31, 7.64, 9.23], [-1.65, 6.69, 10.88], [-3.31, 7.64, 14.16], [-1.66, 6.69, 15.82], [-3.31, 7.64, 17.48], [-1.66, 6.69, 20.73], [-3.31, 7.64, 22.39], [-1.66, 6.69, 24.04], [-3.32, 7.6, 27.32], [-1.65, 6.64, 28.97], [-3.31, 7.61, 30.62], [-1.38, 6.17, 52.87], [-0.99, 0.24, 52.91], [-9.18, 1.75, 51.5], [-2.28, 0.3, 51.7], [-1.99, 2.06, 51.66], [-10.3, 4.26, 51.77], [-0.98, 0.1, 50.46], [-1.35, 6.15, 50.43], [-2.47, 3.42, 49.35], [-9.84, 3.04, 49.39], [-1.99, 7.48, 48.2], [-1.18, 3.19, 48.15], [-10.74, 4.93, 48.12], [-1.54, 1.45, 48.21], [-9.81, 2.98, 46.95], [-2.46, 3.34, 46.93], [-1.38, 6.24, 45.92], [-1.0, 0.16, 45.94], [-9.18, 1.74, 44.71], [-2.28, 0.32, 44.72], [-1.94, 2.07, 44.7], [-10.35, 4.3, 44.75], [-0.98, 0.12, 43.51], [-1.36, 6.21, 43.49], [-2.48, 3.37, 42.48], [-9.82, 3.03, 42.5], [-2.0, 7.48, 41.27], [-1.18, 3.18, 41.28], [-10.76, 4.93, 41.25], [-1.53, 1.43, 41.3], [-9.81, 2.98, 40.07], [-2.46, 3.34, 40.05], [-1.38, 6.24, 39.04], [-1.0, 0.16, 39.06], [-9.18, 1.75, 37.92], [-2.28, 0.31, 37.84], [-1.95, 2.06, 37.77], [-10.36, 4.3, 37.85], [-0.98, 0.13, 36.62], [-1.36, 6.19, 36.6], [-2.48, 3.36, 35.45], [-9.86, 3.12, 35.52], [-8.06, 4.61, 34.61], [-1.17, 3.23, 34.23], [-10.88, 5.02, 34.18], [-1.41, 1.44, 34.2], [-9.75, 3.22, 33.05], [-2.45, 3.24, 32.97], [-3.59, 0.44, 52.87], [-4.85, 3.11, 52.91], [-3.12, 4.61, 51.5], [-6.14, 3.16, 51.7], [-5.85, 4.93, 51.66], [-4.23, 7.13, 51.77], [-4.84, 2.97, 50.46], [-3.56, 0.42, 50.43], [-6.33, 6.29, 49.35], [-3.78, 5.9, 49.39], [-4.2, 1.74, 48.2], [-5.04, 6.06, 48.15], [-4.67, 7.8, 48.12], [-5.41, 4.32, 48.21], [-3.74, 5.85, 46.95], [-6.33, 6.21, 46.93], [-3.58, 0.51, 45.92], [-4.86, 3.03, 45.94], [-3.11, 4.61, 44.71], [-6.15, 3.18, 44.72], [-5.8, 4.93, 44.7], [-4.28, 7.16, 44.75], [-4.85, 2.98, 43.51], [-3.57, 0.47, 43.49], [-6.34, 6.24, 42.48], [-3.76, 5.9, 42.5], [-4.21, 1.74, 41.27], [-5.04, 6.05, 41.28], [-4.69, 7.8, 41.25], [-5.39, 4.3, 41.3], [-3.74, 5.85, 40.07], [-6.33, 6.21, 40.05], [-3.58, 0.51, 39.04], [-4.86, 3.03, 39.06], [-3.11, 4.62, 37.92], [-6.14, 3.18, 37.84], [-5.8, 4.93, 37.76], [-4.28, 7.16, 37.85], [-4.84, 2.99, 36.62], [-3.56, 0.44, 36.58], [-6.33, 6.24, 35.42], [-3.79, 5.99, 35.46], [-1.98, 7.51, 34.62], [-5.04, 6.06, 34.18], [-4.8, 7.85, 34.05], [-5.28, 4.27, 34.22], [-3.71, 5.94, 32.98], [-6.36, 6.04, 32.94], [-7.45, 3.3, 52.87], [-8.72, 5.97, 52.91], [-6.98, 7.48, 51.5], [-10.0, 6.03, 51.7], [-9.71, 7.8, 51.66], [-6.44, 1.4, 51.77], [-8.71, 5.84, 50.46], [-7.42, 3.28, 50.43], [-8.54, 0.55, 49.35], [-5.98, 0.17, 49.39], [-8.06, 4.61, 48.2], [-7.25, 0.33, 48.15], [-6.88, 2.06, 48.12], [-9.27, 7.18, 48.21], [-5.95, 0.12, 46.95], [-8.53, 0.47, 46.93], [-7.45, 3.37, 45.92], [-8.72, 5.9, 45.94], [-6.97, 7.48, 44.71], [-10.01, 6.05, 44.72], [-9.66, 7.8, 44.7], [-6.49, 1.43, 44.75], [-8.71, 5.85, 43.51], [-7.43, 3.34, 43.49], [-8.55, 0.51, 42.48], [-5.96, 0.16, 42.5], [-8.07, 4.61, 41.27], [-7.25, 0.32, 41.28], [-6.9, 2.07, 41.25], [-9.25, 7.16, 41.3], [-5.95, 0.12, 40.07], [-8.53, 0.47, 40.05], [-7.45, 3.37, 39.04], [-8.72, 5.9, 39.06], [-6.98, 7.48, 37.92], [-10.01, 6.05, 37.84], [-9.66, 7.8, 37.77], [-6.49, 1.43, 37.84], [-8.71, 5.86, 36.62], [-7.42, 3.31, 36.59], [-8.52, 0.56, 35.49], [-5.98, 0.18, 35.43], [-4.2, 1.74, 34.61], [-7.28, 0.36, 34.21], [-6.93, 2.13, 34.13], [-9.28, 7.19, 34.2], [-6.03, 0.2, 32.94], [-8.62, 0.49, 33.02]], "relaxed_positions_A": [[-4.96, 0.96, 7.57], [-6.62, 1.91, 9.23], [-4.96, 0.95, 10.88], [-6.62, 1.91, 14.16], [-4.96, 0.96, 15.82], [-6.62, 1.91, 17.48], [-4.96, 0.96, 20.73], [-6.62, 1.91, 22.39], [-4.96, 0.96, 24.04], [-6.63, 1.87, 27.25], [-4.98, 0.91, 28.9], [-6.63, 1.87, 30.56], [-6.62, 3.82, 7.57], [-8.27, 4.78, 9.23], [-6.62, 3.82, 10.88], [-8.27, 4.78, 14.16], [-6.62, 3.82, 15.82], [-8.27, 4.78, 17.48], [-6.62, 3.82, 20.73], [-8.27, 4.78, 22.39], [-6.62, 3.82, 24.04], [-8.29, 4.73, 27.27], [-6.62, 3.78, 28.91], [-8.28, 4.73, 30.57], [-8.27, 6.69, 7.57], [-9.93, 7.64, 9.23], [-8.27, 6.69, 10.88], [-9.93, 7.64, 14.16], [-8.27, 6.69, 15.82], [-9.93, 7.64, 17.48], [-8.27, 6.69, 20.73], [-9.93, 7.64, 22.39], [-8.27, 6.69, 24.04], [-9.93, 7.6, 27.26], [-8.27, 6.65, 28.91], [-9.93, 7.59, 30.56], [-1.65, 0.96, 7.57], [-3.31, 1.91, 9.23], [-1.65, 0.95, 10.88], [-3.31, 1.91, 14.16], [-1.66, 0.96, 15.82], [-3.31, 1.91, 17.48], [-1.66, 0.96, 20.73], [-3.31, 1.91, 22.39], [-1.66, 0.96, 24.04], [-3.32, 1.87, 27.26], [-1.66, 0.91, 28.9], [-3.33, 1.86, 30.56], [-3.31, 3.82, 7.57], [-4.96, 4.78, 9.23], [-3.31, 3.82, 10.88], [-4.96, 4.78, 14.16], [-3.31, 3.82, 15.82], [-4.96, 4.78, 17.48], [-3.31, 3.82, 20.73], [-4.96, 4.78, 22.39], [-3.31, 3.82, 24.04], [-4.97, 4.74, 27.26], [-3.31, 3.78, 28.92], [-4.97, 4.73, 30.57], [-4.96, 6.69, 7.57], [-6.62, 7.64, 9.23], [-4.96, 6.69, 10.88], [-6.62, 7.64, 14.16], [-4.96, 6.69, 15.82], [-6.62, 7.64, 17.48], [-4.96, 6.69, 20.73], [-6.62, 7.64, 22.39], [-4.96, 6.69, 24.04], [-6.62, 7.6, 27.26], [-4.97, 6.64, 28.92], [-6.62, 7.61, 30.56], [-8.27, 0.96, 7.57], [-9.93, 1.91, 9.23], [-8.27, 0.95, 10.88], [-9.93, 1.91, 14.16], [-8.27, 0.96, 15.82], [-9.93, 1.91, 17.48], [-8.27, 0.96, 20.73], [-9.93, 1.91, 22.39], [-8.27, 0.96, 24.04], [-9.94, 1.87, 27.26], [-8.28, 0.91, 28.91], [-9.94, 1.85, 30.56], [-9.93, 3.82, 7.57], [-1.65, 4.78, 9.23], [-9.93, 3.82, 10.88], [-1.66, 4.78, 14.16], [-9.93, 3.82, 15.82], [-1.66, 4.78, 17.48], [-9.93, 3.82, 20.73], [-1.66, 4.78, 22.39], [-9.93, 3.82, 24.04], [-1.66, 4.73, 27.26], [-9.94, 3.77, 28.92], [-1.66, 4.74, 30.57], [-1.65, 6.69, 7.57], [-3.31, 7.64, 9.23], [-1.65, 6.69, 10.88], [-3.31, 7.64, 14.16], [-1.66, 6.69, 15.82], [-3.31, 7.64, 17.48], [-1.66, 6.69, 20.73], [-3.31, 7.64, 22.39], [-1.66, 6.69, 24.04], [-3.32, 7.6, 27.26], [-1.66, 6.64, 28.9], [-3.31, 7.61, 30.57], [-1.38, 6.18, 52.85], [-1.0, 0.26, 52.88], [-9.19, 1.76, 51.48], [-2.28, 0.31, 51.68], [-1.99, 2.08, 51.64], [-10.3, 4.28, 51.75], [-0.99, 0.12, 50.44], [-1.35, 6.16, 50.41], [-2.47, 3.43, 49.33], [-9.85, 3.05, 49.37], [-2.0, 7.49, 48.17], [-1.18, 3.21, 48.13], [-10.74, 4.95, 48.1], [-1.55, 1.47, 48.19], [-9.81, 3.0, 46.93], [-2.47, 3.36, 46.91], [-1.38, 6.25, 45.9], [-1.0, 0.18, 45.92], [-9.18, 1.76, 44.69], [-2.29, 0.33, 44.7], [-1.94, 2.08, 44.67], [-10.36, 4.31, 44.72], [-0.99, 0.13, 43.49], [-1.36, 6.22, 43.47], [-2.48, 3.39, 42.46], [-9.83, 3.04, 42.48], [-2.01, 7.49, 41.25], [-1.18, 3.2, 41.26], [-10.77, 4.95, 41.23], [-1.53, 1.44, 41.28], [-9.81, 3.0, 40.05], [-2.47, 3.36, 40.03], [-1.38, 6.25, 39.02], [-1.0, 0.18, 39.04], [-9.18, 1.77, 37.83], [-2.29, 0.32, 37.82], [-1.93, 2.06, 37.77], [-10.37, 4.32, 37.84], [-0.98, 0.13, 36.6], [-1.37, 6.22, 36.58], [-2.49, 3.37, 35.5], [-9.85, 3.11, 35.54], [-8.06, 4.63, 34.55], [-1.18, 3.23, 34.28], [-10.86, 5.01, 34.24], [-1.44, 1.45, 34.26], [-9.78, 3.19, 33.09], [-2.47, 3.27, 33.05], [-3.59, 0.45, 52.85], [-4.86, 3.12, 52.88], [-3.12, 4.63, 51.48], [-6.14, 3.18, 51.68], [-5.85, 4.94, 51.64], [-4.24, 7.14, 51.75], [-4.85, 2.98, 50.44], [-3.56, 0.43, 50.41], [-6.33, 6.3, 49.33], [-3.78, 5.92, 49.37], [-4.2, 1.76, 48.17], [-5.04, 6.07, 48.13], [-4.67, 7.81, 48.1], [-5.41, 4.33, 48.19], [-3.75, 5.86, 46.93], [-6.33, 6.22, 46.91], [-3.59, 0.52, 45.9], [-4.86, 3.04, 45.92], [-3.11, 4.63, 44.69], [-6.15, 3.2, 44.7], [-5.8, 4.95, 44.67], [-4.29, 7.18, 44.72], [-4.85, 3.0, 43.49], [-3.57, 0.49, 43.47], [-6.34, 6.25, 42.46], [-3.76, 5.91, 42.48], [-4.21, 1.76, 41.25], [-5.04, 6.06, 41.26], [-4.7, 7.81, 41.23], [-5.39, 4.31, 41.28], [-3.75, 5.86, 40.05], [-6.33, 6.22, 40.03], [-3.59, 0.52, 39.02], [-4.86, 3.04, 39.04], [-3.12, 4.63, 37.82], [-6.15, 3.19, 37.82], [-5.79, 4.93, 37.77], [-4.3, 7.19, 37.83], [-4.84, 2.99, 36.6], [-3.57, 0.47, 36.57], [-6.33, 6.24, 35.48], [-3.77, 5.96, 35.51], [-2.0, 7.52, 34.56], [-5.03, 6.06, 34.25], [-4.76, 7.84, 34.17], [-5.31, 4.29, 34.27], [-3.71, 5.95, 33.06], [-6.33, 6.1, 33.03], [-7.45, 3.32, 52.85], [-8.72, 5.99, 52.88], [-6.98, 7.49, 51.48], [-10.01, 6.04, 51.68], [-9.72, 7.81, 51.64], [-6.44, 1.41, 51.75], [-8.71, 5.85, 50.44], [-7.42, 3.3, 50.41], [-8.54, 0.57, 49.33], [-5.98, 0.19, 49.37], [-8.07, 4.62, 48.17], [-7.25, 0.34, 48.13], [-6.88, 2.08, 48.1], [-9.27, 7.2, 48.19], [-5.95, 0.13, 46.93], [-8.54, 0.49, 46.91], [-7.45, 3.39, 45.9], [-8.72, 5.91, 45.92], [-6.97, 7.49, 44.69], [-10.01, 6.06, 44.7], [-9.66, 7.81, 44.67], [-6.49, 1.44, 44.72], [-8.71, 5.86, 43.49], [-7.43, 3.36, 43.47], [-8.55, 0.52, 42.46], [-5.97, 0.18, 42.48], [-8.08, 4.63, 41.25], [-7.25, 0.33, 41.26], [-6.9, 2.08, 41.23], [-9.25, 7.18, 41.28], [-5.95, 0.13, 40.05], [-8.54, 0.49, 40.03], [-7.45, 3.39, 39.02], [-8.72, 5.91, 39.04], [-6.98, 7.49, 37.82], [-10.01, 6.06, 37.82], [-9.65, 7.8, 37.77], [-6.5, 1.45, 37.83], [-8.71, 5.86, 36.6], [-7.43, 3.35, 36.58], [-8.54, 0.56, 35.52], [-5.98, 0.18, 35.49], [-4.2, 1.75, 34.55], [-7.27, 0.36, 34.26], [-6.91, 2.13, 34.21], [-9.28, 7.2, 34.25], [-6.0, 0.19, 33.03], [-8.59, 0.52, 33.07]], "largest_force_eV_per_A": 0.019}, "notes_on_the_results": {"warnings": ["In the slab of SrNiF₆, the elements' potentials have shifted from the bulk's by amounts that differ by 0.28 eV, and their mean places its edges."]}, "run_times": ["structure search with the learned potential PET-MAD and D3 (252 atoms): 980 s on 16 vCPUs (AMD EPYC).", "r²SCAN+rVV10 potentials and edges of a bulk crystal in our DFT code, 2 runs (6 to 8 atoms): 5 to 7 s each on 16 vCPUs (AMD EPYC).", "HSE06 band edges of a bulk crystal in our DFT code, 2 runs (6 to 8 atoms): 7 to 9 s each on 16 vCPUs (AMD EPYC).", "r²SCAN+rVV10 relaxation of a slab in our DFT code, 3 runs (108 to 252 atoms): 134 to 1,030 s each on 16 vCPUs (AMD EPYC, Intel Xeon).", "r²SCAN+rVV10 single point of a slab in our DFT code, 3 runs (108 to 252 atoms): 64 to 617 s each on 16 vCPUs (AMD EPYC)."]}